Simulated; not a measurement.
{"series": "Ordered monolayers: R–NH₂ → RNH₂*; bare RuAl(110); 5.32 molecules per nm²", "what_changes": "the tail", "about": "These values are gathered from the members' own records, and the series may have further members that aren't given here. A pair of members is compared in the methods that have both. The methods disagree on it if two put it in opposite orders, each by more than any stated margin, and it's otherwise too close to tell if one is within that margin. Signs are counted likewise. A percentage is null where the mean size is within the margin. Agreement between methods doesn't show that they're right.", "quantities": [{"quantity": "the energy of the equation, per molecule, in eV", "methods_and_checks": ["Plane-wave PAW DFT in VASP 6.6.1, at 0 K with no vibrations. rev-vdW-DF2 relaxed the structures, and r²SCAN+rVV10, optB88-vdW and BEEF-vdW are single points on those. These calculations missed our marks against measured monolayers, as their changes of work function are off by 69 to 87%, mostly too negative, and their energies are unchecked. A second, harder search of 55 random layers found a packing over 0.1 eV lower for 3 of them, by up to 0.3 eV (16%). It moved their changes of work function, which depend strongly on the packing, by about 0.14 eV (12%) on average, and by up to 1.6 eV."], "members": [{"member": "R = butyl", "rev-vdW-DF2": -1.16, "r²SCAN+rVV10": -1.24, "optB88-vdW": -1.27, "BEEF-vdW": -0.79}, {"member": "R = octyl", "rev-vdW-DF2": -1.5, "r²SCAN+rVV10": -1.59, "optB88-vdW": -1.76, "BEEF-vdW": -1.06}, {"member": "R = dodecyl", "rev-vdW-DF2": -1.84, "r²SCAN+rVV10": -1.95, "optB88-vdW": -2.24, "BEEF-vdW": -1.25}, {"member": "R = octadecyl", "rev-vdW-DF2": -2.36, "r²SCAN+rVV10": -2.49, "optB88-vdW": -2.98, "BEEF-vdW": -1.6}], "agreement": {"margin": 0.1, "all methods": {"on_each_member's_sign": {"agree": 4, "disagree": 0}, "on_each_pair's_order": {"agree": 6, "disagree": 0}}, "r²SCAN+rVV10 against rev-vdW-DF2": {"on_each_member's_sign": {"agree": 4, "disagree": 0}, "on_each_pair's_order": {"agree": 6, "disagree": 0}, "mean_difference": -0.103, "mean_absolute_difference_as_percent_of_the_mean_size": 6.0, "mean_absolute_difference_in_changes_between_members_as_percent_of_their_mean_size": 4.3}, "optB88-vdW against rev-vdW-DF2": {"on_each_member's_sign": {"agree": 4, "disagree": 0}, "on_each_pair's_order": {"agree": 6, "disagree": 0}, "mean_difference": -0.348, "mean_absolute_difference_as_percent_of_the_mean_size": 20.3, "mean_absolute_difference_in_changes_between_members_as_percent_of_their_mean_size": 42.4}, "BEEF-vdW against rev-vdW-DF2": {"on_each_member's_sign": {"agree": 4, "disagree": 0}, "on_each_pair's_order": {"agree": 6, "disagree": 0}, "mean_difference": 0.54, "mean_absolute_difference_as_percent_of_the_mean_size": 31.5, "mean_absolute_difference_in_changes_between_members_as_percent_of_their_mean_size": 33.5}}}, {"quantity": "the change of work function, in eV", "methods_and_checks": ["Plane-wave PAW DFT in VASP 6.6.1, at 0 K with no vibrations. rev-vdW-DF2 relaxed the structures, and r²SCAN+rVV10, optB88-vdW and BEEF-vdW are single points on those. These calculations missed our marks against measured monolayers, as their changes of work function are off by 69 to 87%, mostly too negative, and their energies are unchecked. A second, harder search of 55 random layers found a packing over 0.1 eV lower for 3 of them, by up to 0.3 eV (16%). It moved their changes of work function, which depend strongly on the packing, by about 0.14 eV (12%) on average, and by up to 1.6 eV."], "members": [{"member": "R = butyl", "rev-vdW-DF2": -3.13, "r²SCAN+rVV10": -3.22, "optB88-vdW": -3.12, "BEEF-vdW": -3.02}, {"member": "R = octyl", "rev-vdW-DF2": -3.15, "r²SCAN+rVV10": -3.25, "optB88-vdW": -3.15, "BEEF-vdW": -3.06}, {"member": "R = dodecyl", "rev-vdW-DF2": -3.18, "r²SCAN+rVV10": -3.27, "optB88-vdW": -3.17, "BEEF-vdW": -3.05}, {"member": "R = octadecyl", "rev-vdW-DF2": -3.2, "r²SCAN+rVV10": -3.29, "optB88-vdW": -3.19, "BEEF-vdW": -3.05}], "agreement": {"margin": 0.3, "all methods": {"on_each_member's_sign": {"agree": 4, "disagree": 0}, "on_each_pair's_order": {"agree": 0, "disagree": 0, "too_close_to_tell": 6}}, "r²SCAN+rVV10 against rev-vdW-DF2": {"on_each_member's_sign": {"agree": 4, "disagree": 0}, "on_each_pair's_order": {"agree": 0, "disagree": 0, "too_close_to_tell": 6}, "mean_difference": -0.0925, "mean_absolute_difference_as_percent_of_the_mean_size": 2.9, "mean_absolute_difference_in_changes_between_members_as_percent_of_their_mean_size": null}, "optB88-vdW against rev-vdW-DF2": {"on_each_member's_sign": {"agree": 4, "disagree": 0}, "on_each_pair's_order": {"agree": 0, "disagree": 0, "too_close_to_tell": 6}, "mean_difference": 0.0075, "mean_absolute_difference_as_percent_of_the_mean_size": 0.2, "mean_absolute_difference_in_changes_between_members_as_percent_of_their_mean_size": null}, "BEEF-vdW against rev-vdW-DF2": {"on_each_member's_sign": {"agree": 4, "disagree": 0}, "on_each_pair's_order": {"agree": 0, "disagree": 0, "too_close_to_tell": 6}, "mean_difference": 0.12, "mean_absolute_difference_as_percent_of_the_mean_size": 3.8, "mean_absolute_difference_in_changes_between_members_as_percent_of_their_mean_size": null}}}]}